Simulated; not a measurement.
{"material": "Pmc2₁ ScAlN₂(010) [wurtzite (10-10)] on R-3m KLaO₂(10-14)", "family": "junctions of semiconductors and insulators", "design": {"substrate": "KLaO2", "film": "ScAlN2", "fit": 1}, "method": "One abrupt interface between two stoichiometric slabs in vacuum, at 0 K, with the film strained to the substrate. Indices are on the axes of each space group's standard setting. Each crystal was relaxed beforehand in r²SCAN+rVV10 in VASP. The learned potential PET-MAD ranked its faces and endings, and with D3 chose the arrangement, and but for magnetic metals and some other magnets set the film's thinning and inner displacements and each slab's far face, which DFT holds as they are. r²SCAN+rVV10 in our DFT code (PAW, 480 eV, dipole correction) relaxed up to 6 Å on each side of the interface, and the same atoms of each slab alone, for up to three pairs of endings. The values are those of the pair with the highest work of separation less the cost of its two cuts, which is the potential's less what the bare slabs gain in DFT. Band edges are those of the unstrained bulk crystals in HSE06, plus any spin–orbit shift from r²SCAN in VASP, lined up by the atoms' potentials in each slab's middle, and followed to the interface along any field there.", "check_against_measurements": {"summary": "The valence offsets were compared with published measurements on 103 pairs, whatever face was measured, and the conduction offsets on 40, many of them derived from measured gaps. They were 0.91 and 0.93 eV off (root mean square). Half of the valence offsets were within 0.38 eV, but 19 missed by over 1 eV, and the worst by 3.9 eV. Sorted afterwards, those with a face that is said to be made neutral by a partly filled plane, or with a warning of a field, did no better than predicting no change, and those with a gap of over 6 eV were about 1.2 eV off. The work and the dipole are unchecked. About a fifth of the library was added after this comparison: most of its magnets, ordered alloys and semimetals, every crystal of over 24 atoms, and those with Pr, Nd or a noble gas.", "properties": {"valence offset": {"bar": "missed, with a mean error in a change of 0.92 eV, against a bar of 0.35 and 1.76 for predicting no change", "least_change_taken_as_resolved": "0.95 eV"}, "conduction offset": {"bar": "missed, with a mean error in a change of 0.70 eV, against a bar of 0.35 and 1.42 for predicting no change", "least_change_taken_as_resolved": "0.95 eV"}}}, "known_limit": "Our DFT code often warns that a k-mesh, which is shifted off Γ, lacks the crystal's symmetry. For 107 bulk crystals with that warning, the HSE06 gaps were within 0.1 eV of VASP's. Its effect on the slabs is untested.", "warnings": ["Under this face, ScAlN₂'s ordered cell has planes with unlike shares of Sc and Al, where a random alloy's are alike. So its bare levels and the values belong to this ordering and ending, and needn't be the alloy's.", "ScAlN₂ is a small ordered cell, which stands for a crystal whose mixed atoms are usually disordered. Its gap and band edges may differ from a random one's by a few tenths of an eV.", "Nothing tests how far the two crystals would react in time, or whether this interface could be grown. Other faces, endings or oxygen contents can give very different values."], "caution": "Some of these results are doubtful; see the notes after them.", "substrate": {"formula": "KLaO2", "space_group": "R-3m", "lattice_lengths_A": [3.703, 3.703, 18.497], "face": "(10-14)", "cells_in_the_ending": 1, "outer_planes_before_relaxing": "KLaO, O at 0.4 Å, KLaO at 2.8 Å", "on_the_relaxed_bare_face": "each element's outermost atom lies at a depth of 0.0 Å for K, 0.1 Å for O and 0.1 Å for La", "hse06_gap_eV": 5.13, "r2scan_rvv10_gap_without_spin_orbit_coupling_eV": 4.18, "spin_orbit_coupling_included": true, "bare_ionisation_energy_eV": 4.73, "bare_electron_affinity_eV": -0.4}, "film": {"formula": "ScAlN2", "space_group": "Pmc2_1", "lattice_lengths_A": [3.322, 5.916, 4.934], "face": "(010)", "cells_in_the_ending": 1, "outer_planes_before_relaxing": "ScN, AlN at 1.0 Å, AlN at 2.8 Å", "on_the_relaxed_bare_face": "each element's outermost atom lies at a depth of 0.0 Å for Sc, 0.0 Å for N and 0.9 Å for Al", "note": "The lattice lengths are the unstrained crystal's, and the bare levels the strained film's.", "hse06_gap_eV": 4.21, "r2scan_rvv10_gap_without_spin_orbit_coupling_eV": 3.37, "spin_orbit_coupling_included": false, "bare_ionisation_energy_eV": 4.49, "bare_electron_affinity_eV": 0.28}, "fit": "5 cells of ScAlN₂(010) on 3 of KLaO₂(10-14), with [201] along [3-2-1-1], in 83.4 Å² and 244 atoms; the film is strained by +1.9% and −0.2% in the plane and −0.8% along its normal", "values": {"valence_offset_eV": 1.79, "conduction_offset_eV": 0.87, "work_of_separation_J_per_m2": 1.2, "shortest_distance_across_A": 2.14, "interface_dipole_eV": 1.55, "alignment": "staggered (type II), with the lower conduction edge in KLaO₂ and the higher valence edge in ScAlN₂"}, "standard_errors": {}, "definitions": {"valence_offset_eV": "The film's valence edge less the substrate's.", "conduction_offset_eV": "The film's conduction edge less the substrate's.", "work_of_separation_J_per_m2": "The energy to part the interface into two relaxed slabs, with the film still strained.", "shortest_distance_across_A": "The shortest distance between an atom of the substrate and one of the film.", "interface_dipole_eV": "How far joining raises the film's levels against the substrate's, from where a common vacuum level puts them."}, "search": ["the learned potential PET-MAD, with D3's dispersion, relaxed 32 placings, and has a work of separation of 1.26 J/m² for this one", "KLaO₂ ends, before relaxing and in one cell of its face, in KLaO, O at 0.4 Å, KLaO at 2.8 Å", "ScAlN₂ ends, before relaxing and in one cell of its face, in ScN, AlN at 1.0 Å, AlN at 2.8 Å", "ScAlN₂'s indices are on its ordered cell's axes, and its (010) is the (10-10) face of its parent wurtzite"], "other_endings": [], "bonding": "shortest distance across 2.14 Å (Sc–O, the film's atom first); contacts within 1.17 times their covalent radii and 0.7 Å of both atoms' shortest: Sc–O 7.2 per nm² at 2.14–2.69 Å, N–La 3.6 per nm² at 2.38–2.75 Å, N–K 2.4 per nm² at 2.70–2.77 Å, Al–La 1.2 per nm² at 3.13 Å, Al–K 1.2 per nm² at 3.27 Å", "structure": {"cell_A": [[3.703, 7.503, 0.0], [-7.407, 7.503, 0.0], [0.0, 0.0, 53.76]], "symbols": "O K La O O K La O O K La O O K La O O K La O O K La O O K La O O K La O O K La O O K La O O K La O O K La O O K La O O K La O O K La O O K La O O K La O O K La O O K La O O K La O O K La O Sc N Al N N Al N Sc Sc N Al N N Al N Sc Sc N Al N N Al N Sc Sc N Al N N Al N Sc Sc N Al N N Al N Sc Sc N Al N N Al N Sc Sc N Al N N Al N Sc Sc N Al N N Al N Sc Sc N Al N N Al N Sc Sc N Al N N Al N Sc Sc N Al N N Al N Sc Sc N Al N N Al N Sc Sc N Al N N Al N Sc Sc N Al N N Al N Sc Sc N Al N N Al N Sc Sc N Al N N Al N Sc Sc N Al N N Al N Sc Sc N Al N N Al N Sc Sc N Al N N Al N Sc Sc N Al N N Al N Sc", "substrate_atoms": 84, "positions_from_the_learned_potential_A": [[-5.56, 6.31, 7.16], [-3.7, 4.12, 7.07], [-0.0, 7.76, 7.23], [-1.85, 9.43, 7.41], [-3.7, 8.05, 9.56], [-5.55, 5.88, 9.83], [-1.85, 9.67, 9.77], [-0.0, 11.25, 10.01], [-1.85, 9.85, 12.24], [-0.0, 7.7, 12.44], [-3.7, 3.94, 12.44], [-1.85, 13.04, 12.63], [-3.7, 11.68, 14.88], [-1.85, 9.52, 15.07], [-5.55, 5.77, 15.07], [-3.7, 7.37, 15.27], [-5.55, 6.01, 17.51], [-3.7, 3.85, 17.71], [0.0, 7.6, 17.71], [-1.85, 9.19, 17.9], [-3.73, 7.79, 20.11], [-1.88, 13.1, 20.45], [-1.79, 9.33, 20.45], [-0.07, 10.89, 20.49], [-1.57, 9.07, 23.11], [-3.29, 7.2, 22.59], [-3.91, 10.35, 23.37], [-5.24, 5.92, 23.71], [1.85, 6.31, 7.16], [-3.7, 11.62, 7.07], [-3.7, 7.76, 7.23], [-5.56, 9.43, 7.41], [0.0, 0.55, 9.56], [1.85, 5.88, 9.83], [-5.56, 9.67, 9.77], [-3.7, 11.25, 10.01], [-5.55, 9.85, 12.24], [-3.7, 7.7, 12.44], [-3.7, 11.45, 12.44], [1.85, 5.54, 12.63], [0.0, 4.18, 14.88], [-5.55, 9.52, 15.07], [1.85, 5.77, 15.07], [-3.7, 14.87, 15.27], [1.85, 6.01, 17.51], [-3.7, 11.35, 17.71], [-3.7, 7.6, 17.71], [-5.55, 9.19, 17.9], [-0.07, 0.32, 20.15], [1.97, 5.62, 20.33], [-5.57, 9.44, 20.29], [-3.59, 10.83, 20.85], [-5.91, 9.7, 22.5], [-7.18, 7.64, 23.05], [-0.18, 3.93, 22.84], [-5.08, 12.2, 23.84], [-1.85, 6.31, 7.16], [0.0, 4.12, 7.07], [-0.0, 0.26, 7.23], [-1.85, 1.93, 7.41], [0.0, 8.05, 9.56], [-1.85, 5.88, 9.83], [-1.85, 2.17, 9.77], [-0.0, 3.74, 10.01], [-1.85, 2.35, 12.24], [-0.0, 0.19, 12.44], [-0.0, 3.94, 12.44], [-1.85, 5.54, 12.63], [-3.7, 4.18, 14.88], [-1.85, 2.02, 15.07], [-1.85, 5.77, 15.07], [-0.0, 7.37, 15.27], [-1.85, 6.01, 17.51], [-0.0, 3.85, 17.71], [-0.0, 0.1, 17.71], [1.85, 9.19, 17.9], [0.13, 7.78, 20.16], [-1.87, 5.6, 20.1], [-1.89, 1.95, 20.33], [-0.06, 3.6, 20.48], [-1.82, 2.31, 23.27], [0.6, 7.35, 23.18], [-3.86, 3.95, 23.27], [-2.01, 5.11, 22.51], [2.75, 7.81, 46.69], [-3.32, 12.64, 46.67], [-5.76, 6.3, 45.86], [-6.61, 8.02, 45.71], [-5.5, 5.78, 44.05], [-0.97, 11.6, 43.93], [2.93, 7.47, 43.04], [-3.53, 13.03, 43.0], [2.77, 7.78, 40.94], [-3.37, 12.72, 40.89], [-5.78, 6.36, 39.98], [-6.62, 8.04, 39.86], [-5.51, 5.79, 38.22], [-0.97, 11.61, 38.1], [2.93, 7.47, 37.18], [-3.53, 13.03, 37.14], [2.77, 7.78, 35.07], [-3.37, 12.72, 35.03], [-5.78, 6.36, 34.11], [-6.62, 8.04, 33.99], [-5.51, 5.79, 32.35], [-0.97, 11.61, 32.23], [2.93, 7.47, 31.32], [-3.53, 13.03, 31.27], [2.77, 7.81, 29.21], [-3.36, 12.74, 29.23], [-5.78, 6.37, 28.32], [-6.59, 8.06, 28.17], [-5.54, 5.77, 26.59], [-0.99, 11.59, 26.43], [2.94, 7.48, 25.55], [-3.54, 13.05, 25.41], [-2.43, 10.82, 46.69], [-1.1, 8.13, 46.67], [0.17, 9.3, 45.86], [-0.68, 11.02, 45.71], [0.42, 8.78, 44.05], [1.25, 7.1, 43.93], [-2.26, 10.47, 43.04], [-1.31, 8.53, 43.0], [-2.42, 10.78, 40.94], [-1.15, 8.22, 40.89], [0.14, 9.36, 39.98], [-0.69, 11.04, 39.86], [0.42, 8.79, 38.22], [1.25, 7.11, 38.1], [-2.26, 10.47, 37.18], [-1.31, 8.53, 37.14], [-2.42, 10.78, 35.07], [-1.15, 8.22, 35.03], [0.14, 9.36, 34.11], [-0.69, 11.04, 33.99], [0.42, 8.79, 32.35], [1.25, 7.11, 32.23], [-2.26, 10.47, 31.32], [-1.31, 8.53, 31.27], [-2.42, 10.78, 29.23], [-1.15, 8.18, 29.14], [0.12, 9.31, 28.21], [-0.7, 11.0, 28.16], [0.34, 8.75, 26.4], [1.23, 7.06, 26.37], [-2.33, 10.55, 25.48], [-1.44, 8.67, 25.31], [-0.21, 6.31, 46.69], [1.12, 3.63, 46.67], [-5.02, 12.3, 45.86], [1.54, 6.52, 45.71], [-4.76, 11.78, 44.05], [-3.93, 10.1, 43.93], [-0.03, 5.97, 43.04], [0.91, 4.03, 43.0], [-0.2, 6.28, 40.94], [1.08, 3.72, 40.89], [2.36, 4.86, 39.98], [1.53, 6.54, 39.86], [-4.77, 11.79, 38.22], [-3.93, 10.11, 38.1], [-0.04, 5.97, 37.18], [0.92, 4.03, 37.14], [-0.2, 6.28, 35.07], [1.08, 3.72, 35.03], [2.36, 4.86, 34.11], [1.53, 6.54, 33.99], [-4.77, 11.79, 32.35], [-3.93, 10.11, 32.23], [-0.04, 5.97, 31.32], [0.92, 4.03, 31.27], [-0.22, 6.26, 29.21], [1.06, 3.74, 29.18], [2.38, 4.91, 28.36], [1.51, 6.57, 28.18], [-4.64, 11.83, 26.67], [-3.9, 10.09, 26.5], [-0.0, 5.86, 25.44], [1.11, 4.13, 25.59], [-5.4, 9.32, 46.69], [-4.06, 6.63, 46.67], [-2.79, 7.8, 45.86], [-3.64, 9.52, 45.71], [-2.54, 7.28, 44.05], [-1.71, 5.6, 43.93], [-5.22, 8.97, 43.04], [-4.27, 7.03, 43.0], [-5.38, 9.28, 40.94], [-4.11, 6.72, 40.89], [-2.82, 7.86, 39.98], [-3.65, 9.54, 39.86], [-2.54, 7.29, 38.22], [-1.71, 5.61, 38.1], [-5.22, 8.97, 37.18], [-4.27, 7.03, 37.14], [-5.38, 9.28, 35.07], [-4.11, 6.72, 35.03], [-2.82, 7.86, 34.11], [-3.65, 9.54, 33.99], [-2.54, 7.29, 32.35], [-1.71, 5.61, 32.23], [-5.22, 8.97, 31.32], [-4.27, 7.03, 31.27], [-5.37, 9.3, 29.23], [-4.08, 6.69, 29.17], [-2.81, 7.79, 28.19], [-3.62, 9.48, 28.2], [-2.58, 7.26, 26.34], [-1.71, 5.55, 26.27], [-5.11, 9.01, 25.44], [-4.45, 6.94, 25.41], [-3.17, 4.81, 46.69], [-1.84, 2.13, 46.67], [-0.57, 3.3, 45.86], [-1.42, 5.02, 45.71], [-0.32, 2.78, 44.05], [0.51, 1.1, 43.93], [-3.0, 4.46, 43.04], [-2.05, 2.53, 43.0], [-3.16, 4.78, 40.94], [-1.89, 2.22, 40.89], [-0.6, 3.35, 39.98], [-1.43, 5.04, 39.86], [-0.32, 2.79, 38.22], [0.51, 1.1, 38.1], [-3.0, 4.47, 37.18], [-2.05, 2.53, 37.14], [-3.16, 4.78, 35.07], [-1.89, 2.22, 35.03], [-0.6, 3.35, 34.11], [-1.43, 5.04, 33.99], [-0.32, 2.79, 32.35], [0.51, 1.1, 32.23], [-3.0, 4.47, 31.32], [-2.05, 2.53, 31.27], [-3.15, 4.75, 29.2], [-1.9, 2.23, 29.13], [-0.6, 3.37, 28.22], [-1.45, 5.05, 28.09], [-0.25, 2.8, 26.46], [-6.83, 8.6, 26.37], [-3.01, 4.28, 25.46], [-1.92, 2.32, 25.42]], "relaxed_positions_A": [[-5.56, 6.31, 7.16], [-3.7, 4.12, 7.07], [-0.0, 7.76, 7.23], [-1.85, 9.43, 7.41], [-3.7, 8.05, 9.56], [-5.55, 5.88, 9.83], [-1.85, 9.67, 9.77], [-0.0, 11.25, 10.01], [-1.85, 9.85, 12.24], [0.0, 7.7, 12.44], [-3.7, 3.94, 12.44], [-1.85, 13.04, 12.63], [-3.7, 11.68, 14.88], [-1.85, 9.52, 15.07], [-5.55, 5.77, 15.07], [-3.7, 7.37, 15.27], [-5.55, 6.01, 17.51], [-3.7, 3.85, 17.71], [0.0, 7.6, 17.71], [-1.85, 9.19, 17.9], [-3.74, 7.8, 20.1], [-1.89, 13.11, 20.48], [-1.78, 9.32, 20.47], [-0.08, 10.89, 20.47], [-1.55, 9.07, 23.11], [-3.28, 7.21, 22.58], [-3.9, 10.35, 23.39], [-5.23, 5.92, 23.7], [1.85, 6.31, 7.16], [-3.7, 11.62, 7.07], [-3.7, 7.76, 7.23], [-5.56, 9.43, 7.41], [0.0, 0.55, 9.56], [1.85, 5.88, 9.83], [-5.56, 9.67, 9.77], [-3.7, 11.25, 10.01], [-5.55, 9.85, 12.24], [-3.7, 7.7, 12.44], [-3.7, 11.45, 12.44], [1.85, 5.54, 12.63], [0.0, 4.18, 14.88], [-5.55, 9.52, 15.07], [1.85, 5.77, 15.07], [-3.7, 14.87, 15.27], [1.85, 6.01, 17.51], [-3.7, 11.35, 17.71], [-3.7, 7.6, 17.71], [-5.55, 9.19, 17.9], [-0.06, 0.32, 20.14], [1.97, 5.63, 20.35], [-5.56, 9.46, 20.29], [-3.58, 10.83, 20.86], [-5.92, 9.71, 22.51], [-7.18, 7.64, 23.05], [-0.2, 3.93, 22.83], [-5.05, 12.23, 23.86], [-1.85, 6.31, 7.16], [0.0, 4.12, 7.07], [-0.0, 0.26, 7.23], [-1.85, 1.93, 7.41], [0.0, 8.05, 9.56], [-1.85, 5.88, 9.83], [-1.85, 2.17, 9.77], [-0.0, 3.74, 10.01], [-1.85, 2.35, 12.24], [0.0, 0.19, 12.44], [0.0, 3.94, 12.44], [-1.85, 5.54, 12.63], [-3.7, 4.18, 14.88], [-1.85, 2.02, 15.07], [-1.85, 5.77, 15.07], [0.0, 7.37, 15.27], [-1.85, 6.01, 17.51], [0.0, 3.85, 17.71], [0.0, 0.1, 17.71], [1.85, 9.19, 17.9], [0.13, 7.77, 20.16], [-1.89, 5.58, 20.09], [-1.89, 1.94, 20.35], [-0.05, 3.6, 20.46], [-1.83, 2.31, 23.27], [0.63, 7.32, 23.18], [-3.87, 3.93, 23.28], [-2.03, 5.11, 22.49], [2.75, 7.81, 46.71], [-3.33, 12.63, 46.69], [-5.76, 6.3, 45.87], [-6.61, 8.02, 45.73], [-5.5, 5.78, 44.06], [-0.97, 11.6, 43.95], [2.93, 7.46, 43.06], [-3.53, 13.03, 43.01], [2.76, 7.78, 40.95], [-3.37, 12.72, 40.91], [-5.79, 6.35, 39.99], [-6.62, 8.04, 39.87], [-5.51, 5.79, 38.23], [-0.97, 11.61, 38.11], [2.92, 7.47, 37.2], [-3.53, 13.03, 37.15], [2.76, 7.78, 35.09], [-3.37, 12.72, 35.04], [-5.79, 6.35, 34.13], [-6.62, 8.04, 34.01], [-5.51, 5.79, 32.36], [-0.97, 11.61, 32.25], [2.92, 7.47, 31.33], [-3.53, 13.03, 31.29], [2.76, 7.81, 29.22], [-3.35, 12.73, 29.23], [-5.79, 6.37, 28.32], [-6.6, 8.07, 28.18], [-5.55, 5.79, 26.59], [-1.0, 11.59, 26.44], [2.93, 7.48, 25.56], [-3.56, 13.07, 25.42], [-2.43, 10.81, 46.71], [-1.1, 8.13, 46.69], [0.17, 9.3, 45.87], [-0.68, 11.02, 45.73], [0.42, 8.78, 44.06], [1.25, 7.1, 43.95], [-2.26, 10.46, 43.06], [-1.31, 8.52, 43.01], [-2.42, 10.78, 40.95], [-1.15, 8.22, 40.91], [0.14, 9.35, 39.99], [-0.69, 11.04, 39.87], [0.42, 8.79, 38.23], [1.25, 7.1, 38.11], [-2.26, 10.47, 37.2], [-1.31, 8.53, 37.15], [-2.42, 10.78, 35.09], [-1.15, 8.22, 35.04], [0.14, 9.35, 34.13], [-0.69, 11.04, 34.01], [0.42, 8.79, 32.36], [1.25, 7.1, 32.25], [-2.26, 10.47, 31.33], [-1.31, 8.53, 31.29], [-2.42, 10.77, 29.24], [-1.15, 8.19, 29.16], [0.12, 9.32, 28.22], [-0.7, 11.01, 28.17], [0.33, 8.76, 26.4], [1.22, 7.07, 26.38], [-2.33, 10.55, 25.49], [-1.43, 8.66, 25.31], [-0.21, 6.31, 46.71], [1.12, 3.63, 46.69], [-5.02, 12.3, 45.87], [1.54, 6.52, 45.73], [-4.76, 11.78, 44.06], [-3.93, 10.1, 43.95], [-0.04, 5.96, 43.06], [0.91, 4.02, 43.01], [-0.2, 6.28, 40.95], [1.07, 3.71, 40.91], [2.36, 4.85, 39.99], [1.53, 6.54, 39.87], [-4.77, 11.79, 38.23], [-3.93, 10.11, 38.11], [-0.04, 5.97, 37.2], [0.91, 4.03, 37.15], [-0.2, 6.28, 35.09], [1.07, 3.71, 35.04], [2.36, 4.85, 34.13], [1.53, 6.54, 34.01], [-4.77, 11.79, 32.36], [-3.93, 10.11, 32.25], [-0.04, 5.97, 31.33], [0.91, 4.03, 31.29], [-0.22, 6.26, 29.22], [1.06, 3.73, 29.19], [2.37, 4.91, 28.37], [1.51, 6.57, 28.18], [-4.66, 11.83, 26.67], [-3.91, 10.1, 26.51], [-0.0, 5.86, 25.45], [1.11, 4.14, 25.58], [-5.4, 9.31, 46.71], [-4.07, 6.63, 46.69], [-2.8, 7.8, 45.87], [-3.65, 9.52, 45.73], [-2.54, 7.28, 44.06], [-1.71, 5.6, 43.95], [-5.22, 8.96, 43.06], [-4.27, 7.02, 43.01], [-5.38, 9.28, 40.95], [-4.11, 6.72, 40.91], [-2.82, 7.85, 39.99], [-3.66, 9.54, 39.87], [-2.55, 7.29, 38.23], [-1.71, 5.6, 38.11], [-5.22, 8.97, 37.2], [-4.27, 7.03, 37.15], [-5.38, 9.28, 35.09], [-4.11, 6.72, 35.04], [-2.82, 7.85, 34.13], [-3.66, 9.54, 34.01], [-2.55, 7.29, 32.36], [-1.71, 5.6, 32.25], [-5.22, 8.97, 31.33], [-4.27, 7.03, 31.29], [-5.38, 9.3, 29.24], [-4.08, 6.69, 29.18], [-2.81, 7.79, 28.2], [-3.63, 9.49, 28.21], [-2.58, 7.27, 26.35], [-1.71, 5.55, 26.27], [-5.12, 9.0, 25.45], [-4.44, 6.94, 25.41], [-3.18, 4.81, 46.71], [-1.84, 2.13, 46.69], [-0.57, 3.3, 45.87], [-1.42, 5.02, 45.73], [-0.32, 2.78, 44.06], [0.51, 1.1, 43.95], [-3.0, 4.46, 43.06], [-2.05, 2.52, 43.01], [-3.16, 4.78, 40.95], [-1.89, 2.21, 40.91], [-0.6, 3.35, 39.99], [-1.43, 5.04, 39.87], [-0.32, 2.79, 38.23], [0.51, 1.1, 38.11], [-3.0, 4.47, 37.2], [-2.05, 2.52, 37.15], [-3.16, 4.78, 35.09], [-1.89, 2.21, 35.04], [-0.6, 3.35, 34.13], [-1.43, 5.04, 34.01], [-0.32, 2.79, 32.36], [0.51, 1.1, 32.25], [-3.0, 4.47, 31.33], [-2.05, 2.52, 31.29], [-3.15, 4.75, 29.21], [-1.9, 2.23, 29.14], [-0.6, 3.37, 28.23], [-1.45, 5.05, 28.1], [-0.25, 2.81, 26.46], [-6.84, 8.61, 26.38], [-3.01, 4.29, 25.47], [-1.93, 2.33, 25.42]], "largest_force_eV_per_A": 0.079}, "notes_on_the_results": {"warnings": ["The crystals have begun to react or mix, and the values include that. These atoms have lost at least half of their shortest bonds to their own crystal, and are bonded to the other: 1 O of KLaO₂ (from La to Sc)."]}, "run_times": ["structure search with the learned potential PET-MAD and D3 (244 atoms): 394 s on 16 vCPUs (AMD EPYC).", "r²SCAN+rVV10 potentials and edges of a bulk crystal in our DFT code, 2 runs (4 to 8 atoms): 4 s each on 16 vCPUs (AMD EPYC).", "HSE06 band edges of a bulk crystal in our DFT code, 2 runs (4 to 8 atoms): 5 to 6 s each on 16 vCPUs (AMD EPYC).", "r²SCAN+rVV10 relaxation of a slab in our DFT code, 3 runs (84 to 244 atoms): 84 to 233 s each on 16 vCPUs (AMD EPYC, Intel Xeon).", "r²SCAN+rVV10 single point of a slab in our DFT code, 3 runs (84 to 244 atoms): 44 to 378 s each on 16 vCPUs (AMD EPYC, Intel Xeon)."]}